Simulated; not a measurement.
{"formula": "SrTi2O5", "space_group": "C2", "property": "phonon spectrum", "method": {"name": "harmonic phonons by finite displacements in r²SCAN", "program": "The DFT code for the forces and phonopy 4.13 for the dynamical matrices, with our own scripts for the force constants, their interpolation and the sums", "known_error": "In our tests of r²SCAN on insulators without moments, the highest optical frequency at Γ, without any longitudinal shift, was typically 1.3% from the measured one (91 crystals) and the entropy at 298 K 1.2% (62), with nine in ten within about 6 and 4%, but one soft polar mode was 30% too low. Those tests had phonopy's usual interpolation, and not this one, which hasn't been tested against measurement. It's least sure for the softest sound waves, which it can make too stiff or too soft, and so for the displacements, above all in layers, chains or molecules."}, "notes": ["The force constants are from frozen waves at 6 distinct wavevectors, on a superlattice that is at least 7 Å across.", "The LO–TO splitting is from Born charges and ε∞ found by perturbation theory with r²SCAN.", "The optical frequencies at Γ are without the shift of the longitudinal modes.", "On a superlattice under 10 Å across the displacements may be off by 5% or more, since it has few of the long waves on which they rest.", "The sums over the modes are given whether or not the crystal survives to each temperature, and leave out anharmonicity and thermal expansion.", "An instability between the calculated wavevectors could be missed, as could a weak one to a uniform strain.", "The Debye temperature is that of a Debye spectrum with the same mean frequency, and can lie far from the usual one, which rests on the sound waves.", "Wavevectors q are in the reciprocal axes of the conventional cell.", "The remaining notes are on the crystal's structure and ground state.", "The gap in r²SCAN is typically 20 to 30% too narrow, by our tests."], "values": {"has_imaginary_modes": false, "highest_frequency_cm-1": 878, "optical_frequencies_at_gamma_cm-1": [48, 60, 91, 94, 107, 110, 114, 118, 123, 134, 145, 147, 152, 154, 166, 172, 177, 200, 202, 203, 215, 218, 226, 249, 256, 264, 266, 271, 279, 291, 299, 306, 311, 320, 328, 330, 335, 337, 338, 342, 349, 356, 368, 384, 415, 415, 425, 432, 439, 456, 461, 485, 490, 505, 524, 537, 553, 554, 562, 608, 632, 668, 675, 709, 734, 771, 798, 838, 869], "highest_longitudinal_frequency_at_gamma_cm-1": 878, "frequencies_at_zone_boundary_cm-1": {"q = (1/2, 1/2, 1/2)": [37, 59, 67, 76, 78, 85, 87, 99, 109, 141, 147, 152, 153, 161, 164, 174, 180, 192, 195, 207, 217, 230, 235, 241, 256, 264, 268, 273, 276, 301, 311, 318, 327, 328, 335, 348, 357, 366, 369, 373, 379, 388, 399, 410, 413, 415, 425, 426, 433, 437, 443, 445, 467, 481, 486, 489, 507, 564, 603, 607, 627, 629, 658, 665, 712, 714, 765, 765, 810, 820, 860, 866], "q = (1, 0, 0)": [41, 54, 66, 71, 72, 78, 82, 95, 117, 122, 130, 132, 137, 147, 151, 164, 165, 167, 168, 190, 191, 193, 198, 215, 216, 242, 249, 254, 258, 260, 278, 279, 288, 296, 300, 309, 312, 313, 328, 332, 333, 338, 339, 354, 365, 395, 398, 418, 423, 423, 456, 460, 470, 475, 492, 495, 520, 531, 537, 555, 562, 563, 609, 651, 678, 679, 722, 778, 823, 832, 835, 870], "q = (0, 0, 1/2)": [48, 50, 79, 80, 81, 85, 89, 97, 100, 113, 115, 122, 130, 136, 149, 150, 164, 174, 175, 180, 190, 204, 213, 218, 232, 237, 256, 260, 265, 277, 282, 284, 294, 295, 304, 309, 314, 324, 324, 338, 340, 342, 348, 353, 357, 381, 385, 401, 417, 435, 447, 455, 457, 481, 483, 500, 507, 532, 538, 550, 555, 562, 608, 645, 683, 688, 729, 753, 783, 821, 870, 877], "q = (1, 0, 1/2)": [52, 61, 68, 85, 93, 94, 97, 98, 102, 107, 112, 125, 141, 143, 143, 160, 161, 170, 175, 181, 201, 202, 204, 214, 217, 233, 237, 248, 258, 259, 271, 282, 289, 301, 303, 312, 313, 319, 328, 333, 337, 339, 344, 350, 363, 381, 399, 419, 422, 428, 452, 455, 464, 481, 486, 505, 510, 531, 542, 550, 556, 563, 609, 645, 670, 705, 727, 780, 798, 814, 862, 872], "q = (1/2, 1/2, 0)": [55, 62, 69, 71, 76, 80, 85, 95, 131, 142, 144, 151, 153, 156, 168, 171, 178, 190, 193, 208, 218, 226, 234, 249, 259, 266, 270, 273, 273, 288, 304, 324, 327, 333, 340, 341, 361, 364, 370, 378, 381, 391, 391, 403, 413, 417, 424, 428, 433, 438, 443, 449, 464, 475, 483, 493, 514, 561, 603, 606, 626, 633, 657, 662, 710, 713, 764, 765, 814, 818, 856, 868]}, "dispersion_cm-1": {"(ζ, 0, 0)": {"ζ = 0": [0, 0, 0, 53, 60, 91, 95, 107, 110, 114, 123, 125, 134, 147, 152, 154, 166, 169, 172, 186, 200, 202, 203, 215, 218, 226, 254, 256, 265, 270, 271, 279, 292, 299, 306, 311, 322, 328, 330, 337, 338, 342, 349, 356, 368, 384, 413, 415, 422, 425, 432, 439, 456, 485, 490, 499, 524, 525, 537, 554, 562, 566, 609, 661, 672, 675, 734, 765, 798, 825, 859, 869], "ζ = 1/2*": [33, 40, 45, 62, 72, 86, 93, 100, 107, 117, 122, 132, 134, 147, 148, 157, 162, 171, 175, 187, 195, 199, 210, 213, 215, 230, 254, 256, 260, 263, 271, 280, 290, 298, 307, 311, 317, 322, 329, 334, 335, 339, 342, 351, 371, 385, 408, 416, 418, 426, 446, 456, 458, 481, 487, 502, 520, 529, 537, 555, 562, 565, 609, 657, 670, 680, 727, 775, 804, 828, 851, 870], "ζ = 1": [41, 54, 66, 71, 72, 78, 82, 95, 117, 122, 130, 132, 137, 147, 151, 164, 165, 167, 168, 190, 191, 193, 198, 215, 216, 242, 249, 254, 258, 260, 278, 279, 288, 296, 300, 309, 312, 313, 328, 332, 333, 338, 339, 354, 365, 395, 398, 418, 423, 423, 456, 460, 470, 475, 492, 495, 520, 531, 537, 555, 562, 563, 609, 651, 678, 679, 722, 778, 823, 832, 835, 870]}, "(0, ζ, 0)": {"ζ = 0": [0, 0, 0, 48, 60, 91, 94, 107, 110, 114, 118, 123, 135, 145, 150, 152, 154, 166, 172, 177, 200, 202, 203, 215, 218, 226, 249, 256, 264, 266, 273, 291, 298, 300, 309, 320, 327, 330, 334, 335, 338, 342, 349, 355, 368, 381, 385, 415, 424, 432, 439, 456, 461, 485, 489, 504, 505, 524, 537, 553, 561, 609, 632, 668, 675, 709, 734, 771, 798, 808, 838, 869], "ζ = 1/2*": [56, 60, 68, 71, 75, 83, 84, 95, 129, 143, 147, 149, 150, 156, 169, 172, 182, 185, 193, 215, 219, 223, 236, 242, 259, 265, 268, 272, 278, 284, 304, 323, 331, 334, 344, 344, 358, 361, 372, 373, 378, 388, 396, 405, 414, 417, 429, 430, 432, 433, 445, 446, 466, 471, 482, 495, 514, 561, 604, 606, 626, 633, 657, 662, 711, 712, 764, 765, 814, 818, 857, 868], "ζ = 1": [41, 54, 66, 71, 72, 78, 82, 95, 117, 122, 130, 132, 137, 147, 151, 164, 165, 167, 168, 190, 191, 193, 198, 215, 216, 242, 249, 254, 258, 260, 278, 279, 288, 296, 300, 309, 312, 313, 328, 332, 333, 338, 339, 354, 365, 395, 398, 418, 423, 423, 456, 460, 470, 475, 492, 495, 520, 531, 537, 555, 562, 563, 609, 651, 678, 679, 722, 778, 823, 832, 835, 870]}, "(0, 0, ζ)": {"ζ = 0": [0, 0, 0, 53, 67, 91, 95, 107, 110, 114, 123, 134, 144, 147, 149, 152, 166, 167, 174, 197, 200, 203, 213, 216, 218, 226, 256, 262, 266, 271, 279, 284, 297, 299, 306, 311, 325, 328, 330, 337, 338, 340, 342, 349, 356, 376, 384, 415, 419, 425, 439, 456, 458, 485, 488, 490, 507, 524, 537, 554, 562, 567, 609, 644, 675, 690, 734, 745, 798, 817, 869, 876], "ζ = 1/4*": [30, 43, 50, 57, 69, 93, 100, 105, 109, 110, 115, 124, 139, 142, 145, 159, 161, 173, 174, 187, 198, 202, 212, 214, 226, 234, 256, 261, 266, 274, 281, 285, 293, 299, 307, 310, 315, 327, 330, 337, 338, 339, 348, 350, 357, 377, 385, 407, 416, 433, 442, 455, 457, 483, 484, 497, 507, 527, 537, 554, 560, 562, 608, 644, 681, 686, 734, 747, 791, 819, 870, 876], "ζ = 1/2": [48, 50, 79, 80, 81, 85, 89, 97, 100, 113, 115, 122, 130, 136, 149, 150, 164, 174, 175, 180, 190, 204, 213, 218, 232, 237, 256, 260, 265, 277, 282, 284, 294, 295, 304, 309, 314, 324, 324, 338, 340, 342, 348, 353, 357, 381, 385, 401, 417, 435, 447, 455, 457, 481, 483, 500, 507, 532, 538, 550, 555, 562, 608, 645, 683, 688, 729, 753, 783, 821, 870, 877]}}, "density_of_states": {"bin_width_cm-1": 50, "percent_of_modes": [1, 9, 8, 10, 8, 9, 10, 9, 8, 7, 3, 3, 3, 3, 3, 2, 3, 2]}, "mean_frequency_cm-1": 360, "mean_frequency_by_element_cm-1": {"Sr": 115, "Ti": 328, "O": 422}, "debye_temperature_of_the_mean_frequency_K": 691, "widest_gap_cm-1": 0, "zero_point_energy_meV_per_atom": 67.0, "vibrational_free_energy_meV_per_atom": {"50 K": 67, "100 K": 65, "200 K": 56, "298 K": 39, "600 K": -49, "1000 K": -220}, "vibrational_entropy_J_per_K_mol_atoms": {"50 K": 1.5, "100 K": 5.1, "200 K": 13.0, "298 K": 19.9, "600 K": 34.8, "1000 K": 46.9}, "isochoric_heat_capacity_J_per_K_mol_atoms": {"50 K": 3.0, "100 K": 7.9, "200 K": 15.2, "298 K": 19.0, "600 K": 23.1, "1000 K": 24.2}, "isochoric_specific_heat_at_298_K_J_per_g_K": 0.577, "mean_on_site_force_constant_N_per_m": {"Sr": 91, "Ti": 398, "O": 208}, "rms_displacement_along_one_axis_at_298_K_Å": {"Sr": 0.105, "Ti": 0.068, "O": 0.092}, "rms_displacement_along_one_axis_at_0_K_Å": {"Sr": 0.045, "Ti": 0.039, "O": 0.059}, "rms_displacement_by_axis_at_298_K_Å": {"Sr": {"a": 0.131, "b": 0.076, "c": 0.102}, "Ti": {"a": 0.066, "b": 0.061, "c": 0.073}, "O": {"a": 0.095, "b": 0.088, "c": 0.093}}}, "structure": {"cell": {"a": 16.694, "b": 3.867, "c": 9.293, "beta": 102.14}, "sites": [["Sr", "2a", 0, 0, 0], ["Sr", "4c", 0.1409, 0.0014, 0.5013], ["Ti", "4c", 0.0384, 0.5237, 0.7088], ["Ti", "4c", 0.162, 0.4955, 0.1957], ["Ti", "4c", 0.2068, 0.4926, 0.8715], ["O", "2b", 0, 0.4898, 0.5], ["O", "4c", 0.0356, 0.9899, 0.7093], ["O", "4c", 0.0512, 0.4913, 0.1911], ["O", "4c", 0.1095, 0.4956, 0.9291], ["O", "4c", 0.154, 0.4966, 0.6804], ["O", "4c", 0.1725, 0.9949, 0.1638], ["O", "4c", 0.202, 0.498, 0.3851], ["O", "4c", 0.2356, 0.9942, 0.8964]], "relaxed_in": "r²SCAN", "starting_structure": "a guess, made by putting other elements into another crystal's structure, and relaxing or resizing it with learned potentials"}, "ground_state": {"method": "r²SCAN", "program": "dft", "energy_above_hull_meV_per_atom": 11, "magnetic_order": "none"}, "notes_on_the_results": {"notes": ["For the interpolation, each force constant, apart from the dipoles' part, which is summed by Ewald's method, is shared among its pair's periodic images, with weights that fall as the seventh power of their distance, and the shares are then adjusted to meet Born and Huang's conditions of rotational invariance and zero stress. That leaves the modes at the superlattice's own wavevectors as they were calculated.", "The zone's boundary is listed only where a wave doubles the cell. The softest mode there has 79% of its kinetic energy on O and 20% on Sr. O moves furthest.", "The spectrum has no gap wider than 6 cm⁻¹.", "The dispersion's lines are in the reciprocal axes of the conventional cell, and run from Γ up to the wave that doubles the primitive cell. A point with * is interpolated, which is least sure for the lowest branches, and can make a real mode imaginary, or an imaginary one real. At ζ = 0 the longitudinal modes have their shift for that direction. On a superlattice under 10 Å across, a low mode with * can be off by half or more, as one was in our test of HfVGe."]}, "run_times": {"this_property": ["r²SCAN single point, 329 runs: from 14 s (24 atoms, 112 k-points) to 3.0 min (48 atoms, 56 k-points) on 16 vCPUs, summing to 5.1 h.", "r²SCAN DFPT permittivity and Born charges with their ground state (24 atoms, 36 k-points, further k-points of its own for the field's response): 42 s on 16 vCPUs (AMD EPYC).", "phonopy, phonon spectrum and thermal properties from given force constants (24 atoms): 10 s on 4 vCPUs (AMD EPYC).", "phonopy, phonon spectrum and thermal properties from given force constants (24 atoms): 94 s on 1 vCPU (Intel Xeon).", "phonopy, phonon density of states from given force constants (24 atoms): 35 s on 1 vCPU (Intel Xeon).", "phonopy, phonon dispersion from given force constants (24 atoms): 1 s on 1 vCPU (Intel Xeon).", "Together these used 82 vCPU-hours."]}}